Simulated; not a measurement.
{"formula": "Zr3Pd12Ag", "space_group": "P4/mmm", "property": "plasma frequency and Fermi velocity", "method": {"name": "r²SCAN", "program": "The DFT code and BoltzTraP2 26.3.1", "known_error": "In our tests on 28 metals, its plasma frequencies missed the measured ones by 13% in the median and were mostly too high, most of all in the magnets Fe and FeSn, at 1.7 and 2.6 times the measured."}, "notes": ["BoltzTraP2 interpolated the bands from 207 irreducible k-points. The sums over the Fermi surface are at 300 K, without spin–orbit coupling. The plasma frequency is Drude's, unscreened. All electrons are taken to have one mean free path λ, which isn't calculated. Correlations that make electrons heavier are left out."], "values": {"plasma_frequency_eV": 3.59, "rms_fermi_velocity_1e5_m_per_s": 5.55, "resistivity_times_mean_free_path_1e-16_ohm_m2": 23.1, "lowest_plasma_frequency_eV": 2.52, "highest_plasma_frequency_eV": 4.02, "resistivity_times_mean_free_path_along_best_axis_1e-16_ohm_m2": 18.8, "resistivity_times_mean_free_path_along_worst_axis_1e-16_ohm_m2": 42.8}, "structure": {"cell": {"a": 3.988, "c": 15.995}, "sites": [["Zr", "1a", 0, 0, 0], ["Zr", "2g", 0, 0, 0.255], ["Pd", "1c", 0.5, 0.5, 0], ["Pd", "1d", 0.5, 0.5, 0.5], ["Pd", "2h", 0.5, 0.5, 0.248], ["Pd", "4i", 0, 0.5, 0.1241], ["Pd", "4i", 0, 0.5, 0.3723], ["Ag", "1b", 0, 0, 0.5]], "relaxed_in": "r²SCAN", "starting_structure": "a guess, made by putting other elements into another crystal's structure, and relaxing or resizing it with learned potentials"}, "ground_state": {"method": "r²SCAN", "program": "dft", "energy_above_hull_meV_per_atom": 0, "magnetic_order": "none"}, "notes_on_the_results": {"notes": ["The plasma frequency is 4.02 eV in the ab plane and 2.52 along c, with a root mean square of 3.59. On their own k-mesh, these sums have 0.26 states per eV and atom at the Fermi level.", "The resistivity times λ is 18.8 × 10⁻¹⁶ Ω m² in the ab plane and 42.8 along c, with a harmonic mean of 23.1."]}, "run_times": {"this_property": ["r²SCAN single point with band energies, 5 runs (16 atoms, 196 k-points): from 11 s (bands at 40 k-points) to 31 s (bands at 320 k-points) on 16 vCPUs, summing to 1.7 min.", "BoltzTraP2, band interpolation and Boltzmann transport, 3 runs (16 atoms, 9 bands): from 5 s (40 irreducible k-points) to 9 s (207 irreducible k-points) on 4 vCPUs (AMD EPYC), summing to 21 s.", "Together these used 29 vCPU-minutes."]}}